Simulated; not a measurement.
{"property": "how strain changes a point defect's energies", "host": "zinc-blende BN", "formula": "BN", "defect": "B on a site of N", "symbol": "B_N", "method": "Plane-wave PAW DFT, in a supercell of 256 sites with one k-point away from Γ, Gaussian smearing of 0.01 eV and no symmetry, at 0 K and without vibrations, dispersion or spin–orbit coupling. Each charge starts from its own lowest site, structure and spin, which a search of many sites, rebonded shapes and random moves had found in r²SCAN and HSE06, without strain. Other low shapes or spins were tried again here, and any that came lower was taken. HSE06 relaxed the atoms to 0.005 eV/Å without strain, and to 0.01 at each strain of the series. DD-r²SCAN and r²SCAN each moved the atoms again, without strain. Each method has its own lattice and elastic constants, and its cutoff's middle is 510 eV in HSE06, 570 eV in DD-r²SCAN and 570 eV in r²SCAN. DD-r²SCAN is a dielectric-dependent global hybrid on r²SCAN, whose 22.4% of exact exchange is the inverse of r²SCAN's optical permittivity. G₀W₀ gives only the slope of the host's gap, on r²SCAN's orbitals and lattice and among 6×6×6 k-points. Each relaxed cell was searched for lower electronic states, with an open shell's net spin held. A strained one starts from the unstrained structure and magnetic order, so another form may come lower under strain. Dipoles come from the stress less the perfect supercell's, averaged over the defect's own symmetry. Charged formation energies have Kumagai and Oba's correction, with r²SCAN's static permittivity and its slope in the strain. Their dipoles take the band edge's own slope, in place of the program's estimated offset.", "known_error": "Against measurements, and as a share of their mean size, HSE06 missed the volumes of 12 dopants in Si, Ge, GaAs and diamond by 20% on average, the pressure shifts of 16 levels in Si, Ge, GaAs and InP by 19%, and the traceless dipoles of 6 defects in Si and diamond by 26%, with every clear sign right. Most of those levels' shifts are largely the band's own. No other host was checked, and so no oxide or nitride.", "definitions": "Strain and stress are positive in tension. The conventional cell's a lies along x and its b in the plane of x and y, and tensors are listed as xx, yy, zz, yz, xz and xy. The elastic dipole is minus the formation energy's slope in the strain, with the atoms' chemical potentials fixed. The relaxation volume is that energy's slope in the pressure, where 1 Å³ is 6.24 meV/GPa. It's the crystal's change of volume at a fixed number of sites. An atom's listed neighbours are only its nearest, and may leave out bonds that are over about a tenth longer. A charged defect's values depend on where its electrons go, and have the Fermi level tied to the valence band's top unless they name the conduction band. Where a strain splits either edge, dipoles and slopes take its mean, while the series takes the highest valence state and the lowest conduction one. Under biaxial strain the crystal is a film on the named plane with a free face, and under uniaxial stress a bar along the named direction with free sides, both by linear elasticity. Slopes are for the printed orientation under each equivalent plane or direction. The series takes at each sign the one that lowers the energy most, as if the defect could turn. Each charge is oriented and turned by itself, so the difference of two charges' printed slopes needn't be a level's.", "notes": ["At the charge 0: Another spin lay close in the search, so the spin is uncertain.", "By the search it can also take the charge +1, +2 and +4, at which it wasn't strained.", "At a biaxial strain of -1% in HSE06, the charge -1 may have changed its form, as its energy is 17 meV lower than the stresses account for.", "At a uniaxial strain of -1% in HSE06, the charge -1 may have changed its form, as its energy is 15 meV lower than the stresses account for."], "host_crystal": {"space_group": "F-43m", "a_b_c_Å": {"HSE06": [3.596, 3.596, 3.596], "DD-r²SCAN": [3.592, 3.592, 3.592], "r²SCAN": [3.61, 3.61, 3.61]}, "volume_per_atom_Å3": {"HSE06": 5.81, "DD-r²SCAN": 5.79, "r²SCAN": 5.88}, "bulk_modulus_GPa": {"HSE06": 404, "DD-r²SCAN": 411, "r²SCAN": 390}, "elastic_constants_in_HSE06_GPa": {"C11": 841, "C12": 186, "C44": 482}, "band_gap_eV": {"HSE06": 5.8, "DD-r²SCAN": 6.7, "r²SCAN": 5.0}, "gap_under_pressure_meV_per_GPa": {"HSE06": 3.3, "DD-r²SCAN": 3.8, "r²SCAN": 3.3, "G₀W₀": 5.0}, "dipole_to_add_per_unit_charge_for_the_conduction_band_in_HSE06_eV": [1.3, 1.3, 1.3, 0.0, 0.0, 0.0]}, "states": [{"charge": 0, "net_spin_μB": 2, "structure_in_HSE06": {"point_group_within_0.04_Å": "mm2", "in_words": "One B has 4 B at 1.61 to 1.74 Å, and lies on a site of N, which in the perfect crystal has 4 neighbours at a mean 1.56 Å. The largest moments, in μB, are 0.59 on B, 0.24 on B, 0.24 on B and 0.10 on B.", "nearest_atoms_Å": ["B 0.00 0.00 0.00", "B 0.98 0.98 0.83", "B -0.98 -0.98 0.83", "B 0.98 -0.98 -1.05", "B -0.98 0.98 -1.05"]}, "Bader_charges_and_volumes_in_HSE06": "B -0.30 e and 7.5 Å³; the perfect host's B +2.24 e and 1.5 Å³; the perfect host's N -2.24 e and 10.1 Å³", "elastic_dipole_eV": {"HSE06": [12.8, 12.8, 8.4, 0.0, 0.0, 3.5], "DD-r²SCAN": [13.2, 13.2, 8.7, 0.0, 0.0, 3.4], "r²SCAN": [12.6, 12.6, 8.2, 0.0, 0.0, 3.4]}, "relaxation_volume_Å3": {"HSE06": 4.5, "DD-r²SCAN": 4.6, "r²SCAN": 4.6}, "slopes_of_the_formation_energy": {"meV_per_%_of_biaxial_strain": {"(0 0 1)": {"HSE06": -218, "DD-r²SCAN": -227, "r²SCAN": -217}, "(0 1 0), (1 0 0)": {"HSE06": -156, "DD-r²SCAN": -162, "r²SCAN": -154}}, "meV_per_%_of_strain_under_uniaxial_stress": {"[1 1 0]": {"HSE06": -145, "DD-r²SCAN": -148, "r²SCAN": -142}, "[1 -1 0]": {"HSE06": -76, "DD-r²SCAN": -81, "r²SCAN": -76}, "[1 0 -1], [0 1 1], [0 1 -1], [1 0 1]": {"HSE06": -79, "DD-r²SCAN": -82, "r²SCAN": -78}}}}, {"charge": -1, "net_spin_μB": 1, "structure_in_HSE06": {"point_group_within_0.04_Å": "3m", "in_words": "One B has 4 B at 1.59 to 1.73 Å, and lies on a site of N, which in the perfect crystal has 4 neighbours at a mean 1.56 Å. The largest moments, in μB, are 0.29 on B and 0.24 on B.", "nearest_atoms_Å": ["B 0.00 0.00 0.00", "B 1.01 0.87 0.87", "B -0.87 0.87 -1.01", "B -0.87 -1.01 0.87", "B 1.00 -1.00 -1.00"]}, "Bader_charges_and_volumes_in_HSE06": "B +0.65 e and 4.9 Å³", "elastic_dipole_eV": {"HSE06": [12.0, 12.0, 12.0, -2.4, 2.4, 2.4], "DD-r²SCAN": [12.5, 12.5, 12.5, -2.4, 2.4, 2.4], "r²SCAN": [11.9, 11.9, 11.9, -2.3, 2.3, 2.3]}, "relaxation_volume_Å3": {"HSE06": 4.8, "DD-r²SCAN": 4.9, "r²SCAN": 4.9}, "relaxation_volume_with_the_Fermi_level_at_the_conduction_band_Å3": {"HSE06": 4.2, "DD-r²SCAN": 4.3, "r²SCAN": 4.3}, "slopes_of_the_formation_energy": {"meV_per_%_of_biaxial_strain": {"(0 0 1), (0 1 0), (1 0 0)": {"HSE06": -187, "DD-r²SCAN": -196, "r²SCAN": -187}}, "meV_per_%_of_strain_under_uniaxial_stress": {"[1 1 0], [0 1 -1], [1 0 1]": {"HSE06": -119, "DD-r²SCAN": -123, "r²SCAN": -117}, "[1 -1 0], [1 0 -1], [0 1 1]": {"HSE06": -70, "DD-r²SCAN": -75, "r²SCAN": -71}}}}, {"charge": -2, "net_spin_μB": 0, "structure_in_HSE06": {"point_group_within_0.04_Å": "-43m", "in_words": "One B has 4 B at 1.58 Å, and lies on a site of N, which in the perfect crystal has 4 neighbours at a mean 1.56 Å.", "nearest_atoms_Å": ["B 0.00 0.00 0.00", "B -0.91 0.91 -0.91", "B 0.91 -0.91 -0.91", "B -0.91 -0.91 0.91", "B 0.91 0.91 0.91"]}, "Bader_charges_and_volumes_in_HSE06": "B +1.13 e and 3.5 Å³", "elastic_dipole_eV": {"HSE06": [14.1, 14.1, 14.1, 0.0, 0.0, 0.0], "DD-r²SCAN": [14.7, 14.7, 14.7, 0.0, 0.0, 0.0], "r²SCAN": [14.0, 14.0, 14.0, 0.0, 0.0, 0.0]}, "relaxation_volume_Å3": {"HSE06": 5.6, "DD-r²SCAN": 5.7, "r²SCAN": 5.7}, "relaxation_volume_with_the_Fermi_level_at_the_conduction_band_Å3": {"HSE06": 4.5, "DD-r²SCAN": 4.5, "r²SCAN": 4.7}, "slopes_of_the_formation_energy": {"meV_per_%_of_biaxial_strain": {"(0 0 1), (0 1 0), (1 0 0)": {"HSE06": -219, "DD-r²SCAN": -230, "r²SCAN": -220}}, "meV_per_%_of_strain_under_uniaxial_stress": {"[1 1 0], [1 -1 0], [1 0 -1], [0 1 1], [0 1 -1], [1 0 1]": {"HSE06": -111, "DD-r²SCAN": -116, "r²SCAN": -111}}}}], "levels": [{"transition": "(0/-1)", "above_the_valence_band_eV": {"HSE06": 2.55, "DD-r²SCAN": 2.96, "r²SCAN": 2.02}, "growth_of_its_distance_from_the_valence_band_meV_per_GPa": {"HSE06": 2, "DD-r²SCAN": 2, "r²SCAN": 2}, "growth_of_its_distance_from_the_conduction_band_meV_per_GPa": {"HSE06": 2, "DD-r²SCAN": 2, "r²SCAN": 1}}, {"transition": "(-1/-2)", "above_the_valence_band_eV": {"HSE06": 3.87, "DD-r²SCAN": 4.32, "r²SCAN": 3.29}, "growth_of_its_distance_from_the_valence_band_meV_per_GPa": {"HSE06": 5, "DD-r²SCAN": 5, "r²SCAN": 5}, "growth_of_its_distance_from_the_conduction_band_meV_per_GPa": {"HSE06": -2, "DD-r²SCAN": -1, "r²SCAN": -2}}], "agreement_of_the_methods": "Each of the defect's volumes and slopes has 3 methods. Of the 16 that aren't close to zero, they agree on every sign, and their range is a median 5% of the largest size. They agree on the order of the charges' volumes.", "series_in_HSE06": {"hydrostatic_pressure": {"volume_change_%": [-1.5, 0.0, 1.5], "pressure_GPa": [6.24, 0.0, -5.89], "band_gap_eV": [5.824, 5.805, 5.784], "charge_0": {"change_in_formation_energy_meV": [170, 0, -169], "mean_distance_from_B_to_its_4_nearest_B_Å": [1.666, 1.675, 1.685]}, "charge_-1": {"change_in_formation_energy_meV": [181, 0, -180], "mean_distance_from_B_to_its_4_nearest_B_Å": [1.619, 1.628, 1.636]}, "charge_-2": {"change_in_formation_energy_meV": [211, 0, -212], "mean_distance_from_B_to_its_4_nearest_B_Å": [1.572, 1.579, 1.586]}, "(0/-1)_above_the_valence_band_eV": [2.564, 2.554, 2.543], "(-1/-2)_above_the_valence_band_eV": [3.902, 3.872, 3.84]}, "biaxial_strain_on_(0 0 1)_unless_another_is_named": {"strain_%": [-2.0, -1.0, 0.0, 1.0, 2.0], "stress_GPa": [-20.32, -9.8, 0.0, 9.12, 17.6], "volume_change_per_unit_strain": 1.56, "band_gap_eV": [5.566, 5.687, 5.805, 5.522, 5.257], "rise_of_the_valence_top_beyond_its_mean_slope_meV": [110, 52, 0, 95, 186], "what_spin–orbit_coupling_would_add_to_that_rise_meV": [-1, -1, 0, -8, -7], "charge_0": {"plane": ["(0 1 0)", "(0 1 0)", null, "(0 0 1)", "(0 0 1)"], "change_in_formation_energy_meV": [158, 117, 0, -219, -437], "mean_distance_from_B_to_its_4_nearest_B_Å": [1.647, 1.657, 1.675, 1.685, 1.695]}, "charge_-1": {"change_in_formation_energy_meV": [149, 86, 0, -323, -674], "mean_distance_from_B_to_its_4_nearest_B_Å": [1.606, 1.615, 1.628, 1.629, 1.636]}, "charge_-2": {"change_in_formation_energy_meV": [221, 116, 0, -411, -813], "mean_distance_from_B_to_its_4_nearest_B_Å": [1.564, 1.572, 1.579, 1.586, 1.594]}, "(0/-1)_above_the_valence_band_eV": [2.544, 2.523, 2.554, 2.449, 2.317], "(-1/-2)_above_the_valence_band_eV": [3.944, 3.903, 3.872, 3.783, 3.733]}, "uniaxial_stress_along_[1 1 0]_unless_another_is_named": {"strain_%": [-1.0, 0.0, 1.0], "stress_GPa": [-9.84, 0.0, 9.25], "volume_change_per_unit_strain": 0.79, "band_gap_eV": [5.718, 5.805, 5.655], "rise_of_the_valence_top_beyond_its_mean_slope_meV": [53, 0, 47], "what_spin–orbit_coupling_would_add_to_that_rise_meV": [-7, 0, -7], "charge_0": {"direction": ["[1 -1 0]", null, "[1 1 0]"], "change_in_formation_energy_meV": [73, 0, -142], "mean_distance_from_B_to_its_4_nearest_B_Å": [1.67, 1.675, 1.68]}, "charge_-1": {"direction": ["[1 -1 0]", null, "[1 1 0]"], "change_in_formation_energy_meV": [-30, 0, -166], "mean_distance_from_B_to_its_4_nearest_B_Å": [1.619, 1.628, 1.631]}, "charge_-2": {"change_in_formation_energy_meV": [4, 0, -207], "mean_distance_from_B_to_its_4_nearest_B_Å": [1.575, 1.579, 1.583]}, "(0/-1)_above_the_valence_band_eV": [2.45, 2.554, 2.53], "(-1/-2)_above_the_valence_band_eV": [3.906, 3.872, 3.831]}}, "run_times": ["r²SCAN relaxation and search for lower states of the perfect supercell, in the DFT code (256 atoms): 100 s on 8 vCPUs (AMD EPYC).", "r²SCAN relaxation, in the DFT code, 2 runs (256 atoms): 50 to 150 s each on 8 vCPUs (AMD EPYC).", "HSE06 relaxation and search for lower states of the perfect supercell, in the DFT code (256 atoms): 29 s on one H200.", "HSE06 relaxation, in the DFT code, 2 runs (256 atoms): 204 to 1,206 s each on 8 vCPUs (AMD EPYC, Intel Xeon).", "HSE06 relaxation and search for lower states, in the DFT code, 2 runs (256 atoms): 43 to 76 s each on one H100.", "HSE06 relaxations and searches for lower states under strain of the perfect supercell, in the DFT code (256 atoms): 44 s on one H100.", "HSE06 relaxations and searches for lower states under strain of the perfect supercell, in the DFT code, 4 runs (256 atoms): 42 to 103 s each on one H200.", "HSE06 relaxations and searches for lower states under strain, in the DFT code, 3 runs (256 atoms): 195 to 229 s each on one H100.", "HSE06 relaxation and search for lower states, in the DFT code, 2 runs (256 atoms): 1,425 to 1,785 s each on 8 vCPUs (Intel Xeon).", "DD-r²SCAN relaxation and search for lower states of the perfect supercell, in the DFT code (256 atoms): 29 s on one H200.", "DD-r²SCAN relaxation and search for lower states, in the DFT code, 3 runs (256 atoms): 34 to 40 s each on one H100.", "r²SCAN relaxation and search for lower states, in the DFT code, 3 runs (256 atoms): 125 to 283 s each on 8 vCPUs (Intel Xeon)."]}